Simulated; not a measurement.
{"series": "Pairs of Zn on a site of Si with a defect on a site of Si in silicon, at the charge -2", "what_changes": "the partner", "about": "These values are gathered from the members' own records, and the series may have further members that aren't given here. A pair of members is compared in the methods that have both. The methods disagree on it if two put it in opposite orders, each by more than any stated margin, and it's otherwise too close to tell if one is within that margin. Signs are counted likewise. A percentage is null where the mean size is within the margin. Agreement between methods doesn't show that they're right.", "quantities": [{"quantity": "the relaxation volume with the Fermi level tied to the valence band's edge, in Å³", "methods_and_checks": ["Plane-wave PAW DFT, from supercells' stresses, with each method on its own lattice. Against measurements, and as a share of their mean size, HSE06 missed the volumes of 12 dopants in Si, Ge, GaAs and diamond by 20% on average, the pressure shifts of 16 levels in Si, Ge, GaAs and InP by 19%, and the traceless dipoles of 6 defects in Si and diamond by 26%, with every clear sign right. Most of those levels' shifts are largely the band's own. No other host was checked, and so no oxide or nitride."], "members": [{"member": "B on a site of Si", "note": "In the search this pair lay above its separated parts at every Fermi level, so it isn't bound, and would last only while they can't move.", "HSE06": -12.8, "DD-r²SCAN": -13.3, "r²SCAN": -13.9}, {"member": "C on a site of Si", "HSE06": -22.4, "DD-r²SCAN": -22.7, "r²SCAN": -23.1}, {"member": "Sn on a site of Si", "HSE06": 13.4, "DD-r²SCAN": 12.6, "r²SCAN": 12.4}, {"member": "Zn on a site of Si", "HSE06": 7.4, "DD-r²SCAN": 5.9, "r²SCAN": 5.3}, {"member": "a vacancy of Si", "note": "The stress and the energies under pressure disagree on this volume.", "HSE06": -11.8, "DD-r²SCAN": -10.2, "r²SCAN": -10.7}], "agreement": {"margin": 0.7, "all methods": {"on_each_member's_sign": {"agree": 5, "disagree": 0}, "on_each_pair's_order": {"agree": 10, "disagree": 0}}, "DD-r²SCAN against HSE06": {"on_each_member's_sign": {"agree": 5, "disagree": 0}, "on_each_pair's_order": {"agree": 10, "disagree": 0}, "mean_difference": -0.3, "mean_absolute_difference_as_percent_of_the_mean_size": 6.9, "mean_absolute_difference_in_changes_between_members_as_percent_of_their_mean_size": 7.3}, "r²SCAN against HSE06": {"on_each_member's_sign": {"agree": 5, "disagree": 0}, "on_each_pair's_order": {"agree": 10, "disagree": 0}, "mean_difference": -0.76, "mean_absolute_difference_as_percent_of_the_mean_size": 8.8, "mean_absolute_difference_in_changes_between_members_as_percent_of_their_mean_size": 7.4}}}]}